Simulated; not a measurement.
{"material": "amorphous As₃₇Ga₈Te₅₅", "family": "chalcogenide glasses", "design": {"Ge": 0, "As": 37, "Sb": 0, "Si": 0, "Ga": 8, "chalcogens": {"Te": 100}}, "nominal_atomic_percent": {"As": 37, "Ga": 8, "Te": 55.0}, "method": "One small cell of this glass, which a learned potential quenched from the melt. r²SCAN-D3 in the DFT code relaxed the atoms without spin, in a cell whose volume the potential had set, and HSE06 was run on the result. A gap lies between a cell's highest filled and lowest empty levels at Γ. The gap without tail states leaves about four orbitals per hundred atoms out of each band. The formation energy is from the elements' crystals, with no correction. The quench is many orders of magnitude faster than any real melt's, and the glass has no hydrogen or pores, so a deposited film may be denser or lighter. This composition may crystallise or unmix when it is really melted. In tests r²SCAN-D3 lowered the potential's resting cells by 20 to 75 meV/atom, so the potential's structures are approximate.", "check_against_measurements": "None of these values has been checked against measurements.", "atoms_in_the_cell": {"As": 30, "Ga": 6, "Te": 44}, "shows_crystalline_order": false, "formation_energy_ev_per_atom": 0.032, "r2scan_gap_ev": 0.573, "r2scan_gap_without_tail_states_ev": 1.113, "hse06_gap_ev": 0.88, "hse06_gap_without_tail_states_ev": 1.465, "relaxation": {"converged": true, "steps": 34, "energy_change_ev": -3.07, "largest_force_left_ev_per_angstrom": 0.035}, "structure_from_the_learned_potential": {"cubic_cell_side_angstrom": 13.739, "positions_angstrom": {"As": [[11.427, 9.471, 10.172], [6.214, 4.85, 6.521], [5.52, 13.419, 6.555], [4.941, 11.573, 0.399], [4.088, 4.003, 3.313], [0.131, 2.671, 11.236], [12.546, 4.825, 13.541], [6.198, 2.344, 9.23], [6.524, 11.796, 3.314], [11.167, 13.146, 10.687], [5.107, 9.984, 10.446], [3.649, 3.301, 11.418], [9.82, 3.537, 6.289], [1.677, 5.699, 9.919], [11.533, 6.071, 1.708], [12.173, 7.317, 7.868], [4.019, 4.878, 0.961], [3.668, 10.525, 8.422], [4.093, 7.796, 11.199], [4.202, 9.402, 1.357], [5.123, 9.722, 6.545], [6.746, 4.871, 12.617], [9.085, 5.579, 12.061], [1.943, 3.271, 9.617], [10.107, 5.479, 4.736], [12.336, 12.144, 4.128], [4.439, 12.298, 4.593], [0.832, 12.388, 5.152], [6.776, 11.414, 7.311], [4.747, 1.163, 10.891]], "Ga": [[9.488, 3.228, 1.719], [13.228, 8.275, 4.302], [1.377, 0.726, 3.846], [12.933, 5.715, 9.617], [9.746, 7.015, 8.046], [7.915, 13.226, 12.585]], "Te": [[13.396, 1.026, 1.84], [1.878, 6.428, 1.105], [11.734, 11.625, 8.597], [7.494, 2.916, 5.185], [10.313, 3.338, 12.899], [6.164, 9.203, 3.155], [9.095, 4.546, 8.666], [1.345, 9.293, 8.555], [2.209, 6.805, 7.604], [8.346, 1.003, 2.461], [6.136, 1.334, 13.112], [13.637, 0.175, 7.211], [8.617, 7.44, 5.735], [8.912, 8.794, 9.767], [11.193, 11.045, 12.28], [11.636, 3.19, 3.241], [12.193, 6.829, 11.893], [0.676, 0.092, 11.106], [9.889, 13.364, 0.621], [1.143, 12.997, 0.027], [8.601, 13.472, 10.089], [4.92, 6.123, 4.611], [1.55, 4.576, 3.645], [8.326, 11.683, 5.233], [3.382, 13.157, 8.067], [12.63, 5.962, 5.665], [2.593, 2.847, 0.076], [5.97, 7.888, 8.182], [2.126, 8.522, 12.807], [3.465, 11.541, 11.936], [7.774, 5.161, 2.216], [11.681, 9.995, 5.495], [2.043, 8.756, 4.672], [2.113, 10.627, 2.62], [4.425, 3.037, 7.358], [5.8, 4.843, 10.137], [3.889, 0.665, 3.11], [12.772, 8.357, 1.711], [11.26, 0.206, 5.731], [6.03, 7.429, 12.958], [7.183, 10.753, 13.094], [1.035, 2.591, 5.68], [12.147, 3.224, 9.3], [9.212, 7.041, 0.647]]}}, "structure_relaxed_by_dft": {"cubic_cell_side_angstrom": 13.739, "positions_angstrom": {"As": [[11.406, 9.266, 10.158], [6.108, 5.586, 6.232], [5.122, 13.359, 7.187], [5.056, 11.708, 0.679], [3.93, 3.993, 3.458], [0.279, 2.532, 11.347], [12.552, 4.65, 13.259], [6.47, 2.9, 9.215], [6.573, 12.066, 3.857], [11.01, 12.889, 10.382], [5.155, 10.389, 10.644], [3.842, 3.225, 11.539], [9.944, 3.765, 5.934], [1.729, 5.466, 9.945], [11.96, 5.904, 1.511], [12.17, 7.05, 7.92], [4.234, 4.385, 1.011], [3.305, 10.21, 8.924], [4.582, 8.079, 11.347], [4.454, 9.37, 1.455], [4.636, 9.685, 6.874], [6.775, 5.143, 12.953], [9.038, 5.954, 12.399], [2.133, 3.029, 9.759], [10.177, 5.733, 4.392], [12.383, 12.22, 3.797], [4.415, 12.291, 5.055], [0.213, 12.375, 5.769], [6.33, 11.292, 7.815], [5.216, 1.349, 10.747]], "Ga": [[9.499, 3.151, 1.615], [13.029, 8.386, 4.256], [1.302, 0.47, 4.443], [13.016, 5.445, 9.655], [9.627, 7.322, 7.891], [8.165, 13.388, 12.332]], "Te": [[13.432, 0.423, 2.161], [2.278, 5.678, 13.372], [12.012, 11.321, 8.531], [7.728, 2.804, 4.828], [10.086, 3.533, 12.777], [6.137, 9.48, 3.464], [8.994, 4.794, 8.169], [0.668, 8.556, 8.129], [2.26, 6.335, 7.522], [8.971, 0.648, 2.115], [6.679, 1.71, 12.895], [12.503, 0.501, 7.129], [8.892, 7.908, 5.43], [8.866, 8.943, 9.689], [11.117, 10.888, 12.192], [11.735, 3.638, 2.888], [12.308, 6.82, 11.818], [0.258, 13.657, 11.417], [10.488, 0.085, 13.592], [1.124, 12.713, 0.206], [8.465, 13.22, 9.759], [4.338, 6.42, 4.451], [1.364, 4.036, 3.258], [8.098, 11.796, 5.978], [2.856, 12.748, 8.393], [12.713, 6.035, 5.546], [2.78, 2.371, 0.123], [5.962, 7.673, 7.943], [2.37, 8.441, 12.697], [3.676, 11.95, 12.187], [7.767, 4.754, 2.757], [10.766, 9.728, 4.287], [1.486, 9.526, 5.195], [1.976, 10.283, 2.45], [4.606, 3.667, 7.417], [6.202, 5.262, 10.382], [3.691, 0.461, 3.453], [0.18, 8.088, 1.817], [10.861, 0.378, 4.77], [6.507, 7.881, 13.15], [7.419, 11.089, 13.467], [0.671, 2.715, 5.618], [12.029, 3.033, 9.669], [9.556, 7.003, 1.061]]}}, "run_times": ["a learned potential's quench at 0.5 K/ps in LAMMPS, 4 melts to a run, 4 runs (400 atoms): 5,385 to 5,628 s each on 4 vCPUs (AMD EPYC, Intel Xeon).", "a learned potential's quench of 6 small cells in LAMMPS (80 atoms): 186 s on 4 vCPUs (Intel Xeon).", "r²SCAN-D3 relaxation, 6 runs (80 atoms): 170 to 1,170 s each on 16 vCPUs (AMD EPYC).", "r²SCAN-D3 single point, 6 runs (80 atoms): 10 to 23 s each on 16 vCPUs (AMD EPYC).", "HSE06 single point, 6 runs (80 atoms): 28 to 42 s each on 16 vCPUs (AMD EPYC)."]}